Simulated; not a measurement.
{"title": "Br dissolved in Ti₅Si₃, between its sites and at its vacancies", "series": ["Br in silicides, at vacancies", "Br in silicides, between the sites", "Light impurities in Ti₅Si₃, at Si vacancies", "Light impurities in Ti₅Si₃, at Ti vacancies", "Light impurities in Ti₅Si₃, between the sites"], "method": "Plane-wave PAW DFT in VASP 6.6.1, in a neutral periodic cell of the ideal crystal, of fixed size, with no spin–orbit coupling. The supercells have no spin, though PBEsol tested the guest's main structures for a moment. The learned potentials PET-OMat-S 1.0 and PET-MAD-S 1.6 proposed structures and shaped the optimiser's steps, and give none of the values. r²SCAN relaxed them with quicker settings: a coarse 2×2×2 k-mesh, a smearing of 0.2 eV, a cutoff of 400 eV, and softer PAW datasets, some with fewer semicore shells. Those also gave the guest's force constants, by central differences with the host held still. Its final energies are single points at 500 eV, with the recommended or harder datasets, on a 5×5×4 mesh in the coarse mesh's density (Harris's energy), extrapolated from a smearing of 0.1 eV to none. For those each structure was given any symmetry that it had within 0.1 Å, and stretched to those datasets' lattice, which was relaxed at 800 eV. r²SCAN+rVV10, PBEsol and RPBE gave single points at those structures on the coarse mesh, stretched to each one's own lattice (for r²SCAN+rVV10 only to first order, by the pressure), and take r²SCAN's correction for the mesh and its force constants. Each relaxed its own gases and elements.", "search": "Each potential relaxed the guest from starts all over the crystal and within 2.8 Å of each vacancy, and shook the lowest forms. Forms with a neighbour of another element in the vacancy, and the guest at that neighbour's site, were also sought. r²SCAN screened the unlike low ones by single points, and relaxed the likeliest. A lower form can be missed, and the guest meets no other defect or guest. Twenty random cases were searched again, harder and from another seed but with the same potentials. They gave no lower interstitial, and one trap that was 0.04 eV lower. ", "definitions": "A solution energy is that of putting one guest atom in the crystal, in the lowest form found, and is positive where that costs energy. It's static unless it has the zero-point energies, of the guest and the gas alone. At a vacancy the guest may take the empty site or lie beside it, and the removed atom joins its own pure element (diamond-cubic Si; hexagonal close-packed Ti), so those energies are lower in a crystal that is poor in that element, and the sites are not for one equilibrium. A binding energy is that gained when an interstitial guest meets a vacancy that is already there. A solubility is the guests per host atom in equilibrium with 1 bar of each named gas, for an ideal gas and guests that don't meet. Above about −2 it only says how far the guest's activity must fall for the solution to be dilute, and any compound that the guest forms with the host would cap it. Values at a temperature count the guest's own harmonic vibrations and its equivalent places, but not the host's vibrations, expansion, melting or changes of phase, which can be worth a decade or two. A relaxation volume is the defect's swelling of the crystal at a fixed shape: the rise in the cell's pressure times its volume, over the bulk modulus for an even scaling of the perfect crystal. A free crystal's can differ much where the crystal is anisotropic or its atoms shift under pressure, and a small one even in sign. The strain energy is roughly what the even swelling would release, and hasn't been taken off.", "known_errors": "We found no sound measurement for this sort of guest and host, so these values are unchecked. In tests, a still finer mesh moved solution and binding energies by up to 0.07 eV (6%) in eight cases, harder datasets at 600 eV by up to 0.04 eV (1%) in six, and a self-consistent density moved five solution energies by up to 0.03 eV (1%). Seventeen metals' vacancies were within 3% of a second program's. The fine mesh's own correction can be 0.6 eV (20 to 60%), so the other methods, which borrow it, aren't wholly independent. The cell's size wasn't tested. Relaxation volumes come from the coarse mesh, and were up to 12% off for five interstitials, and probably about 20% for copper's vacancy, though one doubtful test gave 50%.", "host": {"name": "Ti₅Si₃", "structure": "Mn₅Si₃ type", "space_group": "P6_3/mcm (193)", "r²SCAN lattice constants, Å": [7.452, 7.452, 5.116], "r²SCAN bulk modulus, under a uniform stretch with no relaxation, GPa": 154, "supercell": "144 sites, about 13 Å or more from their images", "formation energy, eV per atom": {"r²SCAN": -0.81, "r²SCAN+rVV10": -0.82, "PBEsol": -0.83, "RPBE": -0.75}, "r²SCAN mean Bader charges, e": {"Ti": 1.12, "Si": -1.87}}, "forms": {"as an interstitial": {"solution energy, eV": {"from Br₂ gas": {"static": {"r²SCAN": -0.23, "r²SCAN+rVV10": -0.47, "PBEsol": -0.63, "RPBE": 0.32}, "with zero-point energies": {"r²SCAN": -0.2, "r²SCAN+rVV10": -0.43, "PBEsol": -0.6, "RPBE": 0.35}}, "from HBr, leaving H₂": {"static": {"r²SCAN": 0.31, "r²SCAN+rVV10": 0.07, "PBEsol": -0.1, "RPBE": 0.8}, "with zero-point energies": {"r²SCAN": 0.32, "r²SCAN+rVV10": 0.08, "PBEsol": -0.09, "RPBE": 0.82}}}, "agreement": "r²SCAN, r²SCAN+rVV10, PBEsol and RPBE put the static solution energy from Br₂ gas from -0.63 to 0.32 eV, a spread of 413% of r²SCAN's value, and differ on its sign.", "log₁₀ of the solubility in this form": {"under Br₂": {"100 °C": {"r²SCAN": -3.2, "r²SCAN+rVV10": -0.1, "PBEsol": 2.1, "RPBE": -10.7}, "400 °C": {"r²SCAN": -4.4, "r²SCAN+rVV10": -2.7, "PBEsol": -1.4, "RPBE": -8.6}, "800 °C": {"r²SCAN": -4.9, "r²SCAN+rVV10": -3.8, "PBEsol": -3.0, "RPBE": -7.5}}, "under HBr and H₂": {"100 °C": {"r²SCAN": -10.9, "r²SCAN+rVV10": -7.6, "PBEsol": -5.4, "RPBE": -17.6}, "400 °C": {"r²SCAN": -8.9, "r²SCAN+rVV10": -7.1, "PBEsol": -5.8, "RPBE": -12.6}, "800 °C": {"r²SCAN": -7.8, "r²SCAN+rVV10": -6.7, "PBEsol": -5.9, "RPBE": -10.2}}}, "r²SCAN's lowest form": {"form": "The guest lies 2.26 Å from the nearest site, which is one of Ti.", "guest's nearest atoms' distances, Å": {"Ti": [2.46, 2.46, 2.46, 2.46, 2.46, 2.46]}, "guest's Bader charge, e": -1.03, "guest's Bader volume, Å³": 19.3, "quanta of the guest's vibrations, meV": [27, 28, 28], "relaxation volume, Å³": 15.4, "strain energy of the fixed cell, eV": 0.05, "atoms around the guest (x y z from it, Å)": "Ti 1.01 1.74 -1.41; Ti -2.01 0.00 -1.41; Ti 1.01 -1.74 -1.41; Ti -1.01 1.74 1.41; Ti 2.01 0.00 1.41; Ti -1.01 -1.74 1.41; Si -1.49 2.58 -1.33; Si 2.98 0.00 -1.33; Si -1.49 -2.58 -1.33; Si 1.49 2.58 1.33; Si -2.98 0.00 1.33; Si 1.49 -2.58 1.33"}}, "at the Si vacancy": {"lone vacancy's formation energy, eV": {"r²SCAN": 4.09, "r²SCAN+rVV10": 4.19, "PBEsol": 4.18, "RPBE": 3.74}, "solution energy, with the making of the vacancy, eV": {"from Br₂ gas": {"static": {"r²SCAN": 1.85, "r²SCAN+rVV10": 1.67, "PBEsol": 1.61, "RPBE": 2.33}, "with zero-point energies": {"r²SCAN": 1.87, "r²SCAN+rVV10": 1.69, "PBEsol": 1.63, "RPBE": 2.35}}, "from HBr, leaving H₂": {"static": {"r²SCAN": 2.39, "r²SCAN+rVV10": 2.2, "PBEsol": 2.14, "RPBE": 2.81}, "with zero-point energies": {"r²SCAN": 2.4, "r²SCAN+rVV10": 2.21, "PBEsol": 2.14, "RPBE": 2.82}}}, "binding energy, eV": {"static": {"r²SCAN": 2.0, "r²SCAN+rVV10": 2.06, "PBEsol": 1.94, "RPBE": 1.73}, "with zero-point energies": {"r²SCAN": 2.01, "r²SCAN+rVV10": 2.07, "PBEsol": 1.95, "RPBE": 1.74}}, "agreement": "r²SCAN, r²SCAN+rVV10, PBEsol and RPBE put the static binding energy from 1.73 to 2.06 eV, a spread of 17% of r²SCAN's value.", "log₁₀ of the vacancies per host atom that would trap half of the guests": {"100 °C": {"r²SCAN": -28.3, "r²SCAN+rVV10": -29.1, "PBEsol": -27.4, "RPBE": -24.7}, "400 °C": {"r²SCAN": -16.2, "r²SCAN+rVV10": -16.7, "PBEsol": -15.8, "RPBE": -14.2}, "800 °C": {"r²SCAN": -10.6, "r²SCAN+rVV10": -10.9, "PBEsol": -10.4, "RPBE": -9.4}}, "in r²SCAN": {"form": "The guest is on a site of Si, 0.09 Å from its centre.", "guest's nearest atoms' distances, Å": {"Ti": [2.58, 2.58, 2.66, 2.66, 2.66, 2.66, 2.81, 2.81, 2.82], "Si": [3.15, 3.15]}, "guest's Bader charge, e": -1.16, "guest's Bader volume, Å³": 20.8, "quanta of the guest's vibrations, meV": [17, 22, 26], "relaxation volume, Å³": 2.1, "strain energy of the fixed cell, eV": 0.0, "atoms around the guest (x y z from it, Å)": "Ti 2.43 -0.85 0.00; Ti -0.48 -2.53 0.00; Ti 1.42 1.85 1.29; Ti -2.31 -0.30 1.29; Ti 1.42 1.85 -1.29; Ti -2.31 -0.30 -1.29; Ti 0.48 -0.84 -2.64; Ti 0.48 -0.84 2.64; Ti -1.41 2.45 0.00; Si -0.86 1.49 -2.64; Si -0.86 1.49 2.64"}}, "at the Ti vacancy": {"site": "Ti has 2 kinds of site, and its lowest vacancy found is on the Wyckoff site 4d alone, and on the site 6g with the guest, so the binding energy includes that move.", "lone vacancy's formation energy, eV": {"r²SCAN": 2.88, "r²SCAN+rVV10": 2.95, "PBEsol": 2.99, "RPBE": 2.66}, "solution energy, with the making of the vacancy, eV": {"from Br₂ gas": {"static": {"r²SCAN": 2.27, "r²SCAN+rVV10": 2.14, "PBEsol": 2.03, "RPBE": 2.58}, "with zero-point energies": {"r²SCAN": 2.3, "r²SCAN+rVV10": 2.17, "PBEsol": 2.06, "RPBE": 2.61}}, "from HBr, leaving H₂": {"static": {"r²SCAN": 2.82, "r²SCAN+rVV10": 2.68, "PBEsol": 2.56, "RPBE": 3.06}, "with zero-point energies": {"r²SCAN": 2.82, "r²SCAN+rVV10": 2.68, "PBEsol": 2.57, "RPBE": 3.07}}}, "binding energy, eV": {"static": {"r²SCAN": 0.37, "r²SCAN+rVV10": 0.34, "PBEsol": 0.33, "RPBE": 0.4}, "with zero-point energies": {"r²SCAN": 0.38, "r²SCAN+rVV10": 0.35, "PBEsol": 0.33, "RPBE": 0.41}}, "agreement": "r²SCAN, r²SCAN+rVV10, PBEsol and RPBE put the static binding energy from 0.33 to 0.40 eV, a spread of 19% of r²SCAN's value.", "log₁₀ of the vacancies per host atom that would trap half of the guests": {"100 °C": {"r²SCAN": -6.7, "r²SCAN+rVV10": -6.2, "PBEsol": -6.0, "RPBE": -7.1}, "400 °C": {"r²SCAN": -4.4, "r²SCAN+rVV10": -4.2, "PBEsol": -4.1, "RPBE": -4.6}, "800 °C": {"r²SCAN": -3.4, "r²SCAN+rVV10": -3.2, "PBEsol": -3.1, "RPBE": -3.5}}, "in r²SCAN": {"form": "The guest lies 1.92 Å from the nearest site, which is one of Ti. Site with no atom of its own within 0.7 Å: Ti (1.9 Å from the guest).", "guest's nearest atoms' distances, Å": {"Ti": [2.47, 2.47, 2.48, 2.48, 2.62], "Si": [3.08, 3.08, 3.21]}, "guest's Bader charge, e": -0.89, "guest's Bader volume, Å³": 21.4, "quanta of the guest's vibrations, meV": [16, 27, 29], "relaxation volume, Å³": 12.0, "strain energy of the fixed cell, eV": 0.03, "atoms around the guest (x y z from it, Å)": "Ti -2.15 0.24 -1.19; Ti 0.87 1.98 -1.19; Ti -1.12 -1.48 1.64; Ti 1.85 0.23 1.64; Ti -1.08 1.86 1.50; Si -1.62 -2.37 -1.12; Si 2.86 0.21 -1.12; Si 1.37 -2.37 1.68; Si -1.62 2.80 -1.12; Si -3.09 0.22 1.51; Si 1.35 2.79 1.51"}}}, "run_times": ["a perfect crystal, relaxed in r²SCAN in VASP, 4 runs (2 to 16 atoms): 74 to 978 s each on 32 vCPUs (AMD EPYC, Intel Xeon).", "a perfect crystal, relaxed in PBEsol in VASP, 3 runs (2 to 16 atoms): 35 to 605 s each on 32 vCPUs (AMD EPYC).", "a perfect crystal, relaxed in RPBE in VASP, 3 runs (2 to 16 atoms): 33 to 702 s each on 32 vCPUs (AMD EPYC, Intel Xeon).", "a perfect crystal, relaxed in r²SCAN+rVV10 in VASP, 3 runs (2 to 16 atoms): 77 to 1,237 s each on 32 vCPUs (AMD EPYC).", "a reference gas, relaxed in r²SCAN in VASP, with its vibrations, 3 runs (2 atoms): 171 to 225 s each on 16 vCPUs (AMD EPYC).", "a reference gas, relaxed in PBEsol in VASP, with its vibrations, 3 runs (2 atoms): 78 to 195 s each on 16 vCPUs (AMD EPYC).", "a reference gas, relaxed in RPBE in VASP, with its vibrations, 3 runs (2 atoms): 80 to 177 s each on 16 vCPUs (AMD EPYC).", "a reference gas, relaxed in r²SCAN+rVV10 in VASP, with its vibrations, 3 runs (2 atoms): 389 to 766 s each on 16 vCPUs (AMD EPYC).", "single points in r²SCAN and r²SCAN+rVV10 in VASP, with Bader charges by critic2, and r²SCAN's levels on the fine mesh, 8 runs (143 to 145 atoms): 5,088 to 16,133 s each on 32 vCPUs (AMD EPYC, Intel Xeon).", "a PBEsol single point in VASP, on the coarse mesh, 8 runs (143 to 145 atoms): 1,165 to 2,464 s each on 16 vCPUs (AMD EPYC, Intel Xeon).", "a RPBE single point in VASP, on the coarse mesh, 8 runs (143 to 145 atoms): 1,519 to 2,696 s each on 16 vCPUs (AMD EPYC, Intel Xeon).", "a search for forms and paths with the learned potential PET-OMat-S 1.0, which only proposes structures (145 atoms): 1,050 s on 8 vCPUs (Intel Xeon).", "a search for forms and paths with the learned potential PET-MAD-S 1.6, which only proposes structures (145 atoms): 1,411 s on 8 vCPUs (Intel Xeon).", "the choice of the next runs, with any further paths from the learned potential PET-OMat-S 1.0, 4 runs: 2 s each on 4 vCPUs (AMD EPYC, Intel Xeon).", "a r²SCAN single point in VASP, to screen a proposed structure, 26 runs (143 to 145 atoms): 1,127 to 2,576 s each on 16 vCPUs (AMD EPYC, Intel Xeon).", "a r²SCAN relaxation in VASP, with the guest's force constants, 3 runs (144 to 145 atoms): 3,710 to 4,218 s each on 32 vCPUs (AMD EPYC).", "a r²SCAN search for a saddle in VASP, with the guest's force constants and a descent to its ends, 2 runs (145 atoms): 9,068 to 23,610 s each on 32 vCPUs (AMD EPYC, Intel Xeon).", "PBEsol single points in VASP, with and without spin, 4 runs (144 to 145 atoms): 3,561 to 5,491 s each on 16 vCPUs (AMD EPYC).", "a search for single sites' forms with the learned potential PET-MAD-S 1.6, which only proposes structures, 2 runs (143 atoms): 590 to 651 s each on 4 vCPUs (AMD EPYC).", "a search for single sites' forms with the learned potential PET-OMat-S 1.0, which only proposes structures, 2 runs (143 atoms): 392 to 451 s each on 4 vCPUs (AMD EPYC).", "a r²SCAN relaxation in VASP, 2 runs (143 atoms): 2,136 to 2,304 s each on 32 vCPUs (AMD EPYC).", "a search for the guest's forms at a vacancy with the learned potential PET-OMat-S 1.0, which only proposes structures, 4 runs (144 atoms): 155 to 346 s each on 8 vCPUs (AMD EPYC, Intel Xeon).", "a search for the guest's forms at a vacancy with the learned potential PET-MAD-S 1.6, which only proposes structures, 2 runs (144 atoms): 212 to 359 s each on 8 vCPUs (Intel Xeon)."]}